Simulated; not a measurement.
{"formula": "SrAu3Ga3", "space_group": "Pmmn", "property": "Bader charges", "method": {"name": "r²SCAN, with Bader's analysis of the density", "program": "our DFT code", "known_error": "In our tests on over 100 crystals, our DFT code's and VASP's mean charges of an element differed by 0.01 e in the median, and by about 0.3 e at most, in perchlorates, where our DFT code's match a calculation with all the electrons."}, "notes": ["Sites are numbered by element in the order of the structure's list, and are given only where an element's atoms differ by 0.05 e or more.", "A Bader charge is not an oxidation state: in a salt it's usually smaller, and in an alloy it also counts how the atoms share the space.", "Our own script averages the atoms' charges, and gives any maximum of the density on a bond between two like atoms of a non-metal or metalloid to those atoms.", "Electrons between the atoms, as in an electride, count as an atom's unless the density has a maximum there.", "The values leave out spin–orbit coupling."], "values": {"mean_charges_e": {"Sr": 1.45, "Au": -0.91, "Ga": 0.43}, "charges_of_unlike_sites_e": {"Au1": -1.12, "Au2": -0.81, "Ga1": 0.59, "Ga2": 0.35}, "mean_basin_volumes_Å3": {"Sr": 18.4, "Au": 24.9, "Ga": 15.8}}, "structure": {"origin_choice": 2, "cell": {"a": 4.436, "b": 7.248, "c": 8.738}, "sites": [["Sr", "2a", 0.25, 0.25, 0.2459], ["Au", "2b", 0.25, 0.75, 0.4417], ["Au", "4e", 0.25, 0.0308, 0.8996], ["Ga", "2b", 0.25, 0.75, 0.1136], ["Ga", "4e", 0.25, 0.0575, 0.6083]], "relaxed_in": "r²SCAN", "starting_structure": "a guess, made by putting other elements into another crystal's structure, and relaxing or resizing it with learned potentials"}, "ground_state": {"method": "r²SCAN", "program": "our DFT code", "energy_above_hull_meV_per_atom": 0, "magnetic_order": "none"}, "run_times": {"this_property": ["Our DFT code, r²SCAN single point with Bader charges (14 atoms, 320 k-points): 16 s on 16 vCPUs (AMD EPYC)."]}}